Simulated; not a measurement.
{"material": "amorphous Ge₂₁Si₉Se₄₅.₅Te₂₄.₅", "family": "chalcogenide glasses", "design": {"Ge": 21, "As": 0, "Sb": 0, "Si": 9, "Ga": 0, "chalcogens": {"Se": 65, "Te": 35}}, "nominal_atomic_percent": {"Ge": 21, "Si": 9, "Se": 45.5, "Te": 24.5}, "method": "One small cell of this glass, which a learned potential quenched from the melt. r²SCAN-D3 in the DFT code relaxed the atoms without spin, in a cell whose volume the potential had set, and HSE06 was run on the result. A gap lies between a cell's highest filled and lowest empty levels at Γ. The gap without tail states leaves about four orbitals per hundred atoms out of each band. The formation energy is from the elements' crystals, with no correction. The quench is many orders of magnitude faster than any real melt's, and the glass has no hydrogen or pores, so a deposited film may be denser or lighter. This composition may crystallise or unmix when it is really melted. In tests r²SCAN-D3 lowered the potential's resting cells by 20 to 75 meV/atom, so the potential's structures are approximate.", "check_against_measurements": "None of these values has been checked against measurements.", "atoms_in_the_cell": {"Ge": 17, "Se": 37, "Si": 7, "Te": 20}, "shows_crystalline_order": false, "formation_energy_ev_per_atom": -0.151, "r2scan_gap_ev": 0.722, "r2scan_gap_without_tail_states_ev": 1.373, "hse06_gap_ev": 1.141, "hse06_gap_without_tail_states_ev": 1.824, "relaxation": {"converged": true, "steps": 27, "energy_change_ev": -1.918, "largest_force_left_ev_per_angstrom": 0.036}, "structure_from_the_learned_potential": {"cubic_cell_side_angstrom": 13.908, "positions_angstrom": {"Ge": [[3.892, 13.226, 6.217], [0.405, 11.202, 12.504], [0.743, 2.575, 9.603], [13.487, 10.564, 2.76], [7.166, 12.662, 5.727], [6.8, 8.033, 4.294], [5.835, 7.689, 11.066], [9.266, 5.919, 8.205], [3.494, 10.568, 9.96], [11.46, 10.87, 6.159], [2.364, 7.926, 11.716], [10.084, 0.659, 6.456], [0.993, 4.576, 3.06], [4.258, 10.474, 4.872], [3.855, 4.042, 11.085], [2.856, 2.467, 4.539], [13.049, 13.056, 4.568]], "Se": [[2.101, 4.466, 9.396], [5.831, 10.01, 10.542], [7.441, 4.626, 8.944], [4.92, 2.116, 9.911], [5.031, 2.124, 3.633], [4.061, 13.228, 12.369], [10.053, 5.418, 6.013], [2.252, 4.709, 5.069], [9.143, 8.427, 3.967], [4.271, 6.937, 12.767], [7.464, 13.891, 11.222], [1.656, 0.374, 9.725], [12.827, 2.625, 11.129], [2.621, 10.194, 12.591], [12.953, 2.513, 0.657], [9.436, 3.025, 12.168], [2.336, 1.103, 6.417], [13.38, 12.153, 6.743], [8.654, 8.184, 7.797], [5.916, 8.625, 2.204], [6.119, 2.171, 13.662], [4.767, 12.685, 4.01], [2.214, 5.548, 1.287], [12.635, 5.206, 3.418], [13.351, 2.835, 7.616], [9.59, 3.474, 2.084], [10.83, 12.856, 12.653], [0.909, 12.518, 3.08], [12.019, 8.55, 6.365], [11.318, 11.436, 3.754], [2.772, 11.145, 6.597], [11.231, 5.71, 13.877], [7.426, 5.762, 13.86], [0.459, 13.487, 13.23], [5.751, 13.477, 7.625], [0.303, 6.892, 12.183], [6.097, 9.52, 6.045]], "Si": [[2.127, 0.465, 11.951], [5.504, 1.0, 11.779], [9.308, 4.478, 0.051], [8.117, 1.327, 12.945], [11.787, 3.287, 9.193], [11.743, 4.155, 1.591], [9.928, 7.701, 5.967]], "Te": [[12.624, 10.038, 0.32], [5.681, 4.45, 2.735], [9.528, 12.046, 7.473], [0.599, 8.571, 4.101], [3.358, 8.844, 3.085], [9.405, 13.792, 0.648], [5.414, 6.289, 8.888], [2.643, 8.089, 9.149], [11.958, 1.463, 4.695], [1.078, 2.016, 2.604], [6.117, 5.659, 5.152], [9.643, 2.135, 8.613], [11.322, 9.265, 10.711], [13.397, 10.954, 10.075], [8.254, 7.34, 11.988], [11.335, 5.719, 9.752], [2.32, 2.768, 12.944], [9.402, 11.107, 11.452], [0.538, 7.5, 0.774], [8.06, 1.169, 4.939]]}}, "structure_relaxed_by_dft": {"cubic_cell_side_angstrom": 13.908, "positions_angstrom": {"Ge": [[4.148, 13.117, 6.252], [0.373, 11.046, 12.57], [0.605, 2.478, 9.721], [13.82, 10.618, 2.788], [7.352, 12.375, 5.464], [6.97, 8.352, 3.911], [5.586, 7.317, 10.665], [9.148, 5.776, 8.012], [3.32, 10.442, 9.624], [11.708, 10.845, 6.236], [1.959, 7.738, 11.38], [10.274, 0.534, 6.122], [0.903, 4.509, 3.122], [4.372, 10.414, 4.71], [3.387, 4.04, 11.412], [2.827, 2.283, 4.444], [13.443, 13.094, 4.758]], "Se": [[1.966, 4.424, 9.57], [5.504, 9.669, 10.516], [7.202, 4.493, 8.449], [5.37, 2.91, 10.788], [5.25, 2.389, 4.308], [4.246, 13.252, 12.281], [10.029, 5.486, 5.818], [2.083, 4.475, 5.171], [9.351, 8.678, 3.958], [3.897, 6.397, 12.302], [7.593, 0.33, 11.394], [1.953, 0.521, 9.859], [12.597, 2.415, 11.093], [2.518, 9.902, 12.408], [12.729, 2.847, 0.68], [9.22, 3.265, 12.404], [2.472, 0.868, 6.408], [13.588, 12.132, 6.915], [8.628, 8.112, 7.78], [6.315, 9.618, 2.06], [6.266, 1.719, 0.453], [4.99, 12.664, 4.027], [2.174, 5.643, 1.443], [12.604, 5.293, 3.534], [13.426, 2.812, 7.657], [9.395, 3.839, 2.296], [10.718, 13.057, 12.332], [1.283, 12.528, 3.258], [12.083, 8.533, 6.389], [11.704, 11.515, 3.874], [2.975, 11.005, 6.56], [10.969, 6.072, 0.142], [7.191, 5.995, 0.186], [0.676, 13.287, 13.355], [6.076, 13.284, 7.523], [0.034, 6.744, 12.222], [6.114, 9.372, 5.92]], "Si": [[2.272, 0.473, 12.116], [5.64, 1.149, 12.239], [9.111, 4.75, 0.24], [8.301, 1.39, 13.326], [11.665, 3.112, 9.098], [11.574, 4.431, 1.68], [9.945, 7.748, 5.939]], "Te": [[12.568, 10.208, 0.476], [5.458, 4.298, 2.659], [9.79, 12.065, 7.441], [0.987, 8.561, 3.823], [3.615, 9.217, 2.55], [9.797, 13.737, 0.712], [5.254, 6.143, 8.375], [2.304, 8.035, 8.853], [12.341, 1.464, 4.597], [0.799, 1.98, 2.493], [5.556, 6.277, 4.589], [9.574, 2.067, 8.185], [11.071, 9.246, 11.426], [13.087, 10.676, 10.281], [7.894, 7.035, 11.845], [11.058, 5.477, 9.73], [2.278, 2.717, 13.341], [9.141, 11.238, 11.5], [0.474, 7.467, 0.823], [8.405, 0.765, 4.393]]}}, "run_times": ["a learned potential's quench at 0.5 K/ps in LAMMPS, 4 melts to a run, 4 runs (400 atoms): 3,956 to 8,664 s each on 4 vCPUs (AMD EPYC, Intel Xeon).", "a learned potential's quench of 6 small cells in LAMMPS (81 atoms): 229 s on 4 vCPUs (AMD EPYC).", "r²SCAN-D3 relaxation, 6 runs (79 to 82 atoms): 470 to 723 s each on 16 vCPUs (Intel Xeon).", "r²SCAN-D3 single point, 6 runs (79 to 82 atoms): 11 to 31 s each on 16 vCPUs (AMD EPYC, Intel Xeon).", "HSE06 single point, 6 runs (79 to 82 atoms): 32 to 91 s each on 16 vCPUs (AMD EPYC, Intel Xeon)."]}